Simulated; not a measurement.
{"material": "P6₃/mmc WSe₂(0001) on I-42d AgAlSe₂(101)", "family": "junctions of semiconductors and insulators", "design": {"substrate": "AgAlSe2", "film": "WSe2", "fit": 1}, "method": "One abrupt interface between two stoichiometric slabs in vacuum, at 0 K, with the film strained to the substrate. Indices are on the axes of each space group's standard setting. Each crystal was relaxed beforehand in r²SCAN+rVV10 in VASP. The learned potential PET-MAD ranked its faces and endings, and with D3 chose the arrangement, and but for magnetic metals and some other magnets set the film's thinning and inner displacements and each slab's far face, which DFT holds as they are. r²SCAN+rVV10 in our DFT code (PAW, 480 eV, dipole correction) relaxed up to 6 Å on each side of the interface, and the same atoms of each slab alone, for up to three pairs of endings. The values are those of the pair with the highest work of separation less the cost of its two cuts, which is the potential's less what the bare slabs gain in DFT. Band edges are those of the unstrained bulk crystals in HSE06, plus any spin–orbit shift from r²SCAN in VASP, lined up by the atoms' potentials in each slab's middle, and followed to the interface along any field there.", "check_against_measurements": {"summary": "The valence offsets were compared with published measurements on 103 pairs, whatever face was measured, and the conduction offsets on 40, many of them derived from measured gaps. They were 0.91 and 0.93 eV off (root mean square). Half of the valence offsets were within 0.38 eV, but 19 missed by over 1 eV, and the worst by 3.9 eV. Sorted afterwards, those with a face that is said to be made neutral by a partly filled plane, or with a warning of a field, did no better than predicting no change, and those with a gap of over 6 eV were about 1.2 eV off. The work and the dipole are unchecked. About a fifth of the library was added after this comparison: most of its magnets, ordered alloys and semimetals, every crystal of over 24 atoms, and those with Pr, Nd or a noble gas.", "properties": {"valence offset": {"bar": "missed, with a mean error in a change of 0.92 eV, against a bar of 0.35 and 1.76 for predicting no change", "least_change_taken_as_resolved": "0.95 eV"}, "conduction offset": {"bar": "missed, with a mean error in a change of 0.70 eV, against a bar of 0.35 and 1.42 for predicting no change", "least_change_taken_as_resolved": "0.95 eV"}}}, "known_limit": "Our DFT code often warns that a k-mesh, which is shifted off Γ, lacks the crystal's symmetry. For 107 bulk crystals with that warning, the HSE06 gaps were within 0.1 eV of VASP's. Its effect on the slabs is untested.", "warnings": ["Nothing tests how far the two crystals would react in time, or whether this interface could be grown. Other faces, endings or oxygen contents can give very different values."], "substrate": {"formula": "AgAlSe2", "space_group": "I-42d", "lattice_lengths_A": [5.976, 5.976, 10.875], "face": "(101)", "cells_in_the_ending": 1, "outer_planes_before_relaxing": "Ag, Se at 0.7 Å, Ag at 1.3 Å, Se at 2.2 Å", "on_the_relaxed_bare_face": "each element's outermost atom lies at a depth of 0.0 Å for Se, 0.6 Å for Ag and 2.1 Å for Al", "hse06_gap_eV": 2.31, "r2scan_rvv10_gap_without_spin_orbit_coupling_eV": 1.78, "spin_orbit_coupling_included": true, "bare_ionisation_energy_eV": 6.17, "bare_electron_affinity_eV": 3.85}, "film": {"formula": "WSe2", "space_group": "P6_3/mmc", "lattice_lengths_A": [3.299, 3.299, 13.083], "face": "(0001)", "cells_in_the_ending": 1, "outer_planes_before_relaxing": "Se, W at 1.7 Å", "on_the_relaxed_bare_face": "each element's outermost atom lies at a depth of 0.0 Å for Se and 1.6 Å for W", "note": "The lattice lengths are the unstrained crystal's, and the bare levels the strained film's.", "hse06_gap_eV": 1.42, "r2scan_rvv10_gap_without_spin_orbit_coupling_eV": 1.12, "spin_orbit_coupling_included": true, "bare_ionisation_energy_eV": 5.29, "bare_electron_affinity_eV": 3.87}, "fit": "11 cells of WSe₂(0001) on 3 of AgAlSe₂(101), with [1-100] along [010], in 111.2 Å² and 228 atoms; the film is strained by +4.6% and +2.6% in the plane and −1.4% along its normal", "values": {"valence_offset_eV": 0.61, "conduction_offset_eV": -0.28, "work_of_separation_J_per_m2": 0.26, "shortest_distance_across_A": 2.96, "interface_dipole_eV": -0.26, "alignment": "straddling (type I), with the lower conduction edge in WSe₂ and the higher valence edge in WSe₂"}, "standard_errors": {}, "definitions": {"valence_offset_eV": "The film's valence edge less the substrate's.", "conduction_offset_eV": "The film's conduction edge less the substrate's.", "work_of_separation_J_per_m2": "The energy to part the interface into two relaxed slabs, with the film still strained.", "shortest_distance_across_A": "The shortest distance between an atom of the substrate and one of the film.", "interface_dipole_eV": "How far joining raises the film's levels against the substrate's, from where a common vacuum level puts them."}, "search": ["the learned potential PET-MAD, with D3's dispersion, relaxed 32 placings of 2 pairs of endings, and has a work of separation of 0.28 J/m² for this one", "AgAlSe₂ ends, before relaxing and in one cell of its face, in Ag, Se at 0.7 Å, Ag at 1.3 Å, Se at 2.2 Å", "WSe₂ ends, before relaxing and in one cell of its face, in Se, W at 1.7 Å"], "other_endings": ["in the same DFT with AgAlSe₂ ending in Se, Al at 0.5 Å, Se at 1.1 Å, Al at 1.8 Å, which ranks 0.03 J/m² behind: valence offset +1.11 eV, conduction offset +0.22 eV, dipole +0.01 eV and work of separation 0.22 J/m², with a bare ionisation energy of 6.39 eV for AgAlSe₂ and Se–Se nearest across (its joined cell's furthest atom, of Al, moved 0.80 Å)"], "bonding": "shortest distance across 2.96 Å (Se–Ag, the film's atom first); contacts within 1.17 times their covalent radii and 0.7 Å of both atoms' shortest: Se–Ag 0.9 per nm² at 2.96 Å", "structure": {"cell_A": [[5.976, 0.0, 0.0], [-2.988, 18.614, 0.0], [0.0, 0.0, 60.48]], "symbols": "Se Al Se Al Se Ag Se Ag Se Al Se Al Se Ag Se Ag Se Al Se Al Se Ag Se Ag Se Al Se Al Se Ag Se Ag Se Al Se Al Se Ag Se Ag Se Al Se Al Se Ag Se Ag Se Al Se Al Se Ag Se Ag Se Al Se Al Se Ag Se Ag Se Al Se Al Se Ag Se Ag Se Al Se Al Se Ag Se Ag Se Al Se Al Se Ag Se Ag Se Al Se Al Se Ag Se Ag Se W Se Se W Se Se W Se Se W Se Se W Se Se W Se Se W Se Se W Se Se W Se Se W Se Se W Se Se W Se Se W Se Se W Se Se W Se Se W Se Se W Se Se W Se Se W Se Se W Se Se W Se Se W Se Se W Se Se W Se Se W Se Se W Se Se W Se Se W Se Se W Se Se W Se Se W Se Se W Se Se W Se Se W Se Se W Se Se W Se Se W Se Se W Se Se W Se Se W Se Se W Se Se W Se Se W Se Se W Se", "substrate_atoms": 96, "positions_from_the_learned_potential_A": [[1.58, 12.94, 7.59], [2.62, 14.66, 8.69], [1.66, 16.78, 8.41], [-2.96, 18.55, 9.25], [-1.35, 14.29, 9.83], [0.17, 16.39, 10.54], [-1.72, 18.1, 11.27], [3.0, 13.81, 11.85], [1.49, 15.82, 12.76], [2.99, 17.62, 13.22], [-1.28, 13.33, 13.87], [-0.0, 15.24, 14.53], [-1.49, 17.05, 14.99], [2.99, 12.86, 15.84], [1.28, 14.77, 16.49], [2.99, 16.68, 17.15], [-1.49, 12.49, 17.99], [0.0, 14.3, 18.46], [-1.28, 16.21, 19.11], [-0.0, 18.12, 19.77], [1.49, 13.72, 20.23], [2.99, 15.74, 21.08], [1.28, 17.65, 21.73], [0.01, 13.32, 22.39], [-1.47, 15.36, 23.19], [0.01, 17.15, 23.7], [1.75, 12.89, 24.31], [3.06, 14.8, 25.01], [1.6, 16.69, 25.45], [-0.3, 12.87, 25.87], [-2.09, 14.21, 27.1], [-0.01, 15.59, 27.05], [1.58, 0.53, 7.59], [2.62, 2.25, 8.69], [1.66, 4.37, 8.41], [3.02, 6.14, 9.25], [4.63, 1.89, 9.83], [0.17, 3.98, 10.54], [4.26, 5.69, 11.27], [3.0, 1.4, 11.85], [1.49, 3.41, 12.76], [2.99, 5.21, 13.22], [4.7, 0.92, 13.87], [-0.0, 2.83, 14.53], [4.48, 4.64, 14.99], [2.99, 0.45, 15.84], [1.28, 2.36, 16.49], [2.99, 4.27, 17.15], [4.48, 0.08, 17.99], [0.0, 1.89, 18.46], [4.7, 3.8, 19.11], [0.0, 5.71, 19.77], [1.49, 1.31, 20.23], [2.99, 3.33, 21.08], [1.28, 5.24, 21.73], [-0.01, 0.93, 22.38], [4.49, 2.96, 23.22], [0.02, 4.73, 23.7], [1.74, 0.48, 24.3], [3.04, 2.37, 25.05], [1.6, 4.29, 25.45], [5.68, 0.54, 25.86], [3.86, 1.77, 27.14], [-0.17, 3.32, 26.95], [4.57, 6.73, 7.59], [-0.37, 8.46, 8.69], [-1.33, 10.57, 8.41], [0.03, 12.35, 9.25], [1.64, 8.09, 9.83], [3.16, 10.18, 10.54], [1.27, 11.9, 11.27], [0.01, 7.61, 11.85], [-1.49, 9.61, 12.76], [0.0, 11.42, 13.22], [1.71, 7.12, 13.87], [2.99, 9.04, 14.53], [1.49, 10.84, 14.99], [-0.0, 6.65, 15.84], [4.26, 8.56, 16.49], [-0.0, 10.47, 17.15], [1.49, 6.29, 17.99], [2.99, 8.09, 18.46], [1.71, 10.0, 19.11], [2.99, 11.91, 19.77], [4.48, 7.52, 20.23], [0.0, 9.53, 21.08], [-1.71, 11.44, 21.73], [2.95, 7.17, 22.37], [1.5, 9.2, 23.21], [3.02, 10.95, 23.72], [4.77, 6.71, 24.22], [0.07, 8.58, 25.04], [-1.43, 10.44, 25.5], [2.78, 6.75, 25.79], [0.94, 7.88, 27.08], [2.91, 9.45, 27.21], [1.68, 18.45, 52.89], [2.68, 16.76, 51.27], [1.68, 18.45, 49.65], [2.7, 16.76, 46.3], [1.7, 18.45, 44.68], [2.7, 16.76, 43.05], [1.68, 18.45, 39.86], [2.68, 16.76, 38.23], [1.68, 18.45, 36.6], [2.73, 16.78, 33.27], [1.72, 18.46, 31.63], [2.73, 16.76, 30.0], [4.67, 3.22, 52.89], [5.67, 1.53, 51.27], [4.67, 3.22, 49.65], [5.69, 1.53, 46.3], [4.69, 3.22, 44.68], [5.69, 1.53, 43.05], [4.67, 3.22, 39.86], [5.67, 1.53, 38.23], [4.67, 3.22, 36.6], [5.71, 1.54, 33.25], [4.7, 3.23, 31.63], [5.73, 1.54, 30.02], [1.68, 1.53, 52.89], [-0.31, 18.45, 51.27], [1.68, 1.53, 49.65], [-0.29, 18.45, 46.3], [1.7, 1.53, 44.68], [-0.28, 18.45, 43.05], [1.68, 1.53, 39.86], [-0.3, 18.45, 38.23], [1.68, 1.53, 36.6], [-0.26, 18.47, 33.26], [1.73, 1.54, 31.64], [-0.27, 18.46, 30.01], [4.67, 6.6, 52.89], [-0.31, 4.91, 51.27], [4.67, 6.6, 49.65], [-0.29, 4.91, 46.3], [4.69, 6.6, 44.68], [-0.28, 4.91, 43.05], [4.67, 6.61, 39.86], [-0.3, 4.91, 38.23], [4.67, 6.61, 36.6], [-0.28, 4.92, 33.25], [4.69, 6.61, 31.64], [-0.28, 4.93, 29.99], [1.68, 4.91, 52.89], [2.68, 3.22, 51.27], [1.68, 4.91, 49.65], [2.7, 3.22, 46.3], [1.7, 4.91, 44.68], [2.7, 3.22, 43.05], [1.68, 4.91, 39.86], [2.68, 3.22, 38.23], [1.68, 4.91, 36.6], [2.72, 3.24, 33.25], [1.7, 4.93, 31.64], [2.71, 3.24, 30.01], [-1.31, 9.99, 52.89], [-0.31, 8.3, 51.27], [-1.31, 9.99, 49.65], [-0.29, 8.3, 46.3], [-1.29, 9.99, 44.68], [-0.28, 8.3, 43.05], [-1.3, 9.99, 39.86], [-0.3, 8.3, 38.23], [-1.3, 9.99, 36.6], [-0.29, 8.31, 33.27], [-1.29, 10.01, 31.66], [-0.3, 8.32, 30.04], [1.68, 8.3, 52.89], [2.68, 6.6, 51.27], [1.68, 8.3, 49.65], [2.7, 6.6, 46.3], [1.7, 8.3, 44.68], [2.7, 6.61, 43.05], [1.68, 8.3, 39.86], [2.68, 6.61, 38.23], [1.68, 8.3, 36.6], [2.7, 6.62, 33.26], [1.69, 8.31, 31.64], [2.7, 6.62, 30.01], [-1.31, 13.37, 52.89], [-0.31, 11.68, 51.27], [-1.31, 13.37, 49.65], [-0.29, 11.68, 46.3], [-1.29, 13.37, 44.68], [-0.28, 11.68, 43.05], [-1.3, 13.37, 39.86], [-0.3, 11.68, 38.23], [-1.3, 13.37, 36.6], [-0.29, 11.7, 33.28], [-1.28, 13.39, 31.65], [-0.28, 11.7, 30.02], [1.68, 11.68, 52.89], [2.68, 9.99, 51.27], [1.68, 11.68, 49.65], [2.7, 9.99, 46.3], [1.7, 11.68, 44.68], [2.7, 9.99, 43.05], [1.68, 11.68, 39.86], [2.68, 9.99, 38.23], [1.68, 11.68, 36.6], [2.7, 9.99, 33.27], [1.69, 11.69, 31.66], [2.71, 10.01, 30.02], [-1.31, 16.76, 52.89], [-0.31, 15.06, 51.27], [-1.31, 16.76, 49.65], [-0.29, 15.06, 46.3], [-1.29, 16.76, 44.68], [-0.28, 15.07, 43.05], [-1.3, 16.76, 39.86], [-0.3, 15.07, 38.23], [-1.3, 16.76, 36.6], [-0.27, 15.09, 33.27], [-1.27, 16.78, 31.64], [-0.25, 15.08, 30.03], [1.68, 15.06, 52.89], [2.68, 13.37, 51.27], [1.68, 15.06, 49.65], [2.7, 13.37, 46.3], [1.7, 15.07, 44.68], [2.7, 13.37, 43.05], [1.68, 15.07, 39.86], [2.68, 13.37, 38.23], [1.68, 15.07, 36.6], [2.71, 13.39, 33.28], [1.73, 15.09, 31.66], [2.7, 13.37, 30.05]], "relaxed_positions_A": [[1.58, 12.94, 7.59], [2.62, 14.66, 8.69], [1.66, 16.78, 8.41], [-2.96, 18.55, 9.25], [-1.35, 14.29, 9.83], [0.17, 16.39, 10.54], [-1.72, 18.1, 11.27], [3.0, 13.81, 11.85], [1.49, 15.82, 12.76], [2.99, 17.62, 13.22], [-1.28, 13.33, 13.87], [0.0, 15.24, 14.53], [-1.49, 17.05, 14.99], [2.99, 12.86, 15.84], [1.28, 14.77, 16.49], [2.99, 16.68, 17.15], [-1.49, 12.49, 17.99], [0.0, 14.3, 18.46], [-1.28, 16.21, 19.11], [0.0, 18.12, 19.77], [1.49, 13.72, 20.23], [2.99, 15.74, 21.08], [1.28, 17.65, 21.73], [0.01, 13.33, 22.39], [-1.47, 15.37, 23.2], [0.02, 17.15, 23.7], [1.75, 12.9, 24.32], [3.06, 14.8, 25.02], [1.62, 16.71, 25.44], [-0.28, 12.87, 25.89], [-2.09, 14.2, 27.12], [-0.06, 15.61, 26.93], [1.58, 0.53, 7.59], [2.62, 2.25, 8.69], [1.66, 4.37, 8.41], [3.02, 6.14, 9.25], [4.63, 1.89, 9.83], [0.17, 3.98, 10.54], [4.26, 5.69, 11.27], [3.0, 1.4, 11.85], [1.49, 3.41, 12.76], [2.99, 5.21, 13.22], [4.7, 0.92, 13.87], [0.0, 2.83, 14.53], [4.48, 4.64, 14.99], [2.99, 0.45, 15.84], [1.28, 2.36, 16.49], [2.99, 4.27, 17.15], [4.48, 0.08, 17.99], [0.0, 1.89, 18.46], [4.7, 3.8, 19.11], [0.0, 5.71, 19.77], [1.49, 1.31, 20.23], [2.99, 3.33, 21.08], [1.28, 5.24, 21.73], [-0.01, 0.94, 22.38], [4.48, 2.96, 23.23], [0.03, 4.74, 23.7], [1.74, 0.48, 24.3], [3.03, 2.37, 25.05], [1.61, 4.29, 25.45], [5.72, 0.52, 25.9], [3.87, 1.77, 27.15], [-0.15, 3.29, 26.93], [4.57, 6.73, 7.59], [-0.37, 8.46, 8.69], [-1.33, 10.57, 8.41], [0.03, 12.35, 9.25], [1.64, 8.09, 9.83], [3.16, 10.18, 10.54], [1.27, 11.9, 11.27], [0.01, 7.61, 11.85], [-1.49, 9.61, 12.76], [0.0, 11.42, 13.22], [1.71, 7.12, 13.87], [2.99, 9.04, 14.53], [1.49, 10.84, 14.99], [0.0, 6.65, 15.84], [4.26, 8.56, 16.49], [0.0, 10.47, 17.15], [1.49, 6.29, 17.99], [2.99, 8.09, 18.46], [1.71, 10.0, 19.11], [2.99, 11.91, 19.77], [4.48, 7.52, 20.23], [0.0, 9.53, 21.08], [-1.71, 11.44, 21.73], [2.94, 7.17, 22.37], [1.5, 9.2, 23.23], [3.02, 10.96, 23.72], [4.77, 6.72, 24.23], [0.08, 8.58, 25.05], [-1.41, 10.45, 25.5], [2.8, 6.74, 25.82], [0.94, 7.87, 27.1], [2.9, 9.45, 27.14], [1.69, 18.46, 52.77], [2.69, 16.77, 51.14], [1.69, 18.46, 49.52], [2.71, 16.77, 46.18], [1.71, 18.46, 44.55], [2.71, 16.77, 42.92], [1.69, 18.46, 39.73], [2.69, 16.77, 38.1], [1.69, 18.46, 36.47], [2.72, 16.78, 33.29], [1.72, 18.46, 31.65], [2.72, 16.76, 30.02], [4.68, 3.23, 52.77], [5.68, 1.54, 51.14], [4.68, 3.23, 49.52], [5.7, 1.54, 46.18], [4.7, 3.23, 44.55], [5.7, 1.54, 42.92], [4.68, 3.24, 39.73], [5.68, 1.54, 38.1], [4.68, 3.23, 36.47], [5.7, 1.54, 33.27], [4.69, 3.23, 31.64], [5.73, 1.54, 30.03], [1.69, 1.54, 52.77], [-0.3, 18.46, 51.14], [1.69, 1.54, 49.52], [-0.28, 18.46, 46.18], [1.71, 1.54, 44.55], [-0.28, 18.46, 42.92], [1.69, 1.54, 39.73], [-0.3, 18.46, 38.1], [1.69, 1.54, 36.47], [-0.27, 18.46, 33.28], [1.72, 1.54, 31.65], [-0.27, 18.45, 30.02], [4.68, 6.62, 52.77], [-0.3, 4.92, 51.14], [4.68, 6.62, 49.52], [-0.28, 4.93, 46.18], [4.7, 6.62, 44.55], [-0.28, 4.93, 42.92], [4.68, 6.62, 39.73], [-0.3, 4.93, 38.1], [4.68, 6.62, 36.47], [-0.29, 4.92, 33.27], [4.68, 6.61, 31.66], [-0.28, 4.93, 30.01], [1.69, 4.92, 52.77], [2.69, 3.23, 51.14], [1.69, 4.93, 49.52], [2.71, 3.23, 46.18], [1.71, 4.93, 44.55], [2.71, 3.23, 42.92], [1.69, 4.93, 39.73], [2.69, 3.24, 38.1], [1.69, 4.93, 36.47], [2.71, 3.24, 33.28], [1.7, 4.93, 31.65], [2.7, 3.25, 30.02], [-1.3, 10.0, 52.77], [-0.3, 8.31, 51.14], [-1.3, 10.0, 49.52], [-0.28, 8.31, 46.18], [-1.28, 10.0, 44.55], [-0.28, 8.31, 42.92], [-1.3, 10.0, 39.73], [-0.3, 8.31, 38.1], [-1.3, 10.0, 36.47], [-0.29, 8.3, 33.29], [-1.29, 10.01, 31.68], [-0.32, 8.32, 30.06], [1.69, 8.31, 52.77], [2.69, 6.62, 51.14], [1.69, 8.31, 49.52], [2.71, 6.62, 46.18], [1.71, 8.31, 44.55], [2.71, 6.62, 42.92], [1.69, 8.31, 39.73], [2.69, 6.62, 38.1], [1.69, 8.31, 36.47], [2.7, 6.61, 33.28], [1.69, 8.3, 31.65], [2.7, 6.62, 30.02], [-1.3, 13.39, 52.77], [-0.3, 11.69, 51.14], [-1.3, 13.39, 49.52], [-0.28, 11.69, 46.18], [-1.28, 13.39, 44.55], [-0.28, 11.7, 42.92], [-1.3, 13.39, 39.73], [-0.3, 11.7, 38.1], [-1.3, 13.39, 36.47], [-0.29, 11.7, 33.3], [-1.28, 13.38, 31.66], [-0.29, 11.7, 30.04], [1.69, 11.69, 52.77], [2.69, 10.0, 51.14], [1.69, 11.69, 49.52], [2.71, 10.0, 46.18], [1.71, 11.69, 44.55], [2.71, 10.0, 42.92], [1.69, 11.7, 39.73], [2.69, 10.0, 38.1], [1.69, 11.7, 36.47], [2.69, 9.99, 33.29], [1.69, 11.69, 31.68], [2.71, 10.0, 30.04], [-1.3, 16.77, 52.77], [-0.3, 15.08, 51.14], [-1.3, 16.77, 49.52], [-0.28, 15.08, 46.18], [-1.28, 16.77, 44.55], [-0.28, 15.08, 42.92], [-1.3, 16.77, 39.73], [-0.3, 15.08, 38.1], [-1.3, 16.77, 36.47], [-0.28, 15.08, 33.29], [-1.28, 16.77, 31.66], [-0.25, 15.08, 30.05], [1.69, 15.08, 52.77], [2.69, 13.39, 51.14], [1.69, 15.08, 49.52], [2.71, 13.39, 46.18], [1.71, 15.08, 44.55], [2.71, 13.39, 42.92], [1.69, 15.08, 39.73], [2.69, 13.39, 38.1], [1.69, 15.08, 36.47], [2.71, 13.38, 33.3], [1.72, 15.08, 31.68], [2.69, 13.37, 30.07]], "largest_force_eV_per_A": 0.03}, "run_times": ["structure search with the learned potential PET-MAD and D3 (228 atoms): 310 s on 16 vCPUs (AMD EPYC).", "r²SCAN+rVV10 potentials and edges of a bulk crystal in our DFT code, 2 runs (6 to 8 atoms): 6 s each on 16 vCPUs (AMD EPYC).", "HSE06 band edges of a bulk crystal in our DFT code, 2 runs (6 to 8 atoms): 9 to 15 s each on 16 vCPUs (AMD EPYC).", "r²SCAN+rVV10 relaxation of a slab in our DFT code, 2 runs (228 atoms): 667 to 719 s each on 60 vCPUs (Intel Xeon).", "r²SCAN+rVV10 single point of a slab in our DFT code, 2 runs (228 atoms): 359 to 398 s each on 60 vCPUs (Intel Xeon).", "r²SCAN+rVV10 relaxation of a slab in our DFT code, 3 runs (96 to 132 atoms): 224 to 539 s each on 16 vCPUs (Intel Xeon).", "r²SCAN+rVV10 single point of a slab in our DFT code, 3 runs (96 to 132 atoms): 141 to 145 s each on 16 vCPUs (Intel Xeon)."]}